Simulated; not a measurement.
{"subject": "Diffusion of S in place of Si, with one Si vacancy, along the coincidence interface of Si-terminated NiSi2(111) with Si-terminated 3C-SiC(111)", "series": ["Vacancies, alone or with a guest, diffusing along the coincidence interface of Si-terminated NiSi2(111) with Si-terminated 3C-SiC(111), in which the moving element changes", "Diffusion of S in place of Si, with one Si vacancy, along interfaces of NiSi2 (fluorite), in which the liner or cap changes"], "method": "Plane-wave PAW r²SCAN, at a cutoff of 480 eV, with no spin–orbit coupling, zero-point energy, tunnelling or entropy. The periodic cell has 212 sites and one defect, 11.4 Å from its images. Its size is fixed, as are the atoms at its second interface, 12.8 Å away through the NiSi2 and 10.1 Å on the other side. The perfect crystal's cell has 96 sites, and meshes that are about as dense. A learned potential proposed the defect's forms and the hops between them, some of several atoms at once, from 4.5 Å into the NiSi2, where heights are negative, to 1.0 Å beyond the interface. Any Si site of the SiC in that zone counted as the wire's do. The guest wasn't tried on the other sites of the SiC or inside that, where it may lie lower. An optimiser of ours then relaxed on r²SCAN's forces the forms that might be lowest, and the forms and saddles of the lowest routes, aiming at 0.03 eV/Å, on 4 k-points and with a Gaussian smearing of 0.25 eV. Those runs had no spin. It passed by those of the host's hops that the potential, corrected by the case's DFT results, put about 0.3 eV or more under their route's top. For some lesser hop it found only a path that stays under the route's top, and no saddle. Hops in which atoms pass from site to site in a ring round the cell, or that take an antisite about half its width from the rest of the defect, were left out. Each relaxed hop was traced from end to end, in steps that move no atom by more than about 1 Å, so a short one may have no points but its ends and its top. No frequencies were calculated. Each energy is a single point on 24 k-points, with a search for lower electronic states, extrapolated from a smearing of 0.15 eV. There the program solves a few k-points and interpolates to the rest, and the search's trials take a coarser mesh. The other methods are such single points on r²SCAN's deciding structures, on 24 k-points, scaled to their own volume of NiSi2: PBEsol (390 eV, lengths × 1.0007) and RPBE (390 eV, lengths × 1.0174). Lengths, charges and moments are r²SCAN's. A route is a chain of hops that carries S on without end, at least partly along the named direction, and its migration barrier is its highest point over that defect's lowest form. A guest and its vacancy or extra atom travel together, within about half the cell's width, so routes on which they part are left out. Of the host's atoms only Si was sent from site to site, so forms and routes with antisites weren't sought, though any that turned up count. They could raise or lower the barrier. Each migration barrier counts from the lowest state in its own cell, so where the interface binds the mover it can have a higher one than the crystal and still carry more.", "known_errors": "In random cases without a gap, a second search, twice as hard and on another potential, changed the easiest direction's value by 0.03 eV on average (2% of the mean value), and by over 0.1 eV in 4 of 32, and the other direction's by 0.02 eV on average (1% of the mean value), and by over 0.1 eV in 3 of 32. In tests, mostly of metals' grain boundaries, a new search in a cell of about twice the area changed the easiest direction's value by 0.15 eV on average (8% of the mean value), and by over 0.1 eV in 7 of 12, and the other direction's by 0.13 eV on average (6% of the mean value), and by over 0.1 eV in 3 of 11. One ordered boundary or interface at 0 K isn't a real one, which is more disordered and has many routes. ", "lab_check": "This sort missed its lab check, of activation energies along wires' interfaces. Differences between liners or caps were off by 0.39 eV, or 128% of their measured size. Real liners and caps are often amorphous, and ours are crystals.", "clean_interface": {"method": "r²SCAN", "surface_cells_of_wire_and_partner": [9, 13], "angle_between_their_shortest_lattice_vectors_deg": 13.9, "wire_strain_percent": 0, "partner_principal_strains_percent": [2.9, 2.9], "wire_thickness_A": 12.8, "partner_thickness_A": 10.1, "wire_atoms_in_a_full_layer": 27, "wire_atoms_added_at_the_interface": 0, "wires_outer_layers": [{"atoms": 27, "spacing_from_the_partners_first_layer_A": 2.88}], "pairs_across_the_interface": {"Ni-C": {"shortest_A": 3.58}, "Ni-Si": {"shortest_A": 2.62, "within_2.82_A": {"pairs_per_nm2": 2.7, "mean_A": 2.62}}, "Si-C": {"shortest_A": 3.05}, "Si-Si": {"shortest_A": 2.33, "within_2.66_A": {"pairs_per_nm2": 8.8, "mean_A": 2.41}}}, "a_layer_of_the_wire": "It has 3 planes, over which its values are means. The outermost plane is 2.20 Å from the partner's first layer.", "work_of_separation_J_m2": 2.63, "work_of_adhesion_against_a_perfect_face_J_m2": 2.63, "work_of_parting_one_layer_within_the_wire_J_m2": 2.3, "found_by": "learned potentials' searches over translations and the number of the wire's formula units, with the lowest forms relaxed in r²SCAN. The orientation and termination were chosen, and the interface was kept sharp."}, "in_the_perfect_crystal": [{"defect": "S in place of Si, with one Si vacancy", "searched": {"PET-MAD": {"starts": 109, "forms": 13, "paths": 83}, "r²SCAN": {"forms": 2, "paths": 2, "further_tops_looked_at": 6}}, "forms": [{"form": "A", "S": {"neighbours_A": {"Ni": [2.29, 2.29, 2.46, 2.47]}, "next_atom_beyond_those_A": 2.76, "Voronoi_volume_A3": 16.4, "from_the_nearest_Si_site_A": 0.22, "Bader_charge_e": -0.58}, "emptiest_Si_site_before_it_was_emptied": {"neighbours_A": {"Ni": [2.33, 2.33, 2.33, 2.33], "Si": [2.69, 2.69, 2.69, 2.69, 2.69, 2.69]}, "next_atom_beyond_those_A": 3.81, "Voronoi_volume_A3": 14.0}, "nearest_atom_to_that_site_now_A": 2.41, "S_to_that_A": 2.47, "over_the_lowest_form_eV": {"r²SCAN": 0.0}}, {"form": "B", "S": {"neighbours_A": {"Ni": [2.29, 2.37, 2.37, 2.37], "Si": [2.76, 2.76, 2.77, 2.78, 2.78, 2.78]}, "next_atom_beyond_those_A": 3.78, "Voronoi_volume_A3": 14.9, "from_the_nearest_Si_site_A": 0.03, "Bader_charge_e": -0.57}, "emptiest_Si_site_before_it_was_emptied": {"neighbours_A": {"Ni": [2.33, 2.33, 2.33, 2.33], "Si": [2.69, 2.69, 2.69, 2.69, 2.69, 2.69]}, "next_atom_beyond_those_A": 3.81, "Voronoi_volume_A3": 14.0}, "nearest_atom_to_that_site_now_A": 2.43, "S_to_that_A": 3.79, "over_the_lowest_form_eV": {"r²SCAN": 0.52}}], "main_hops": [{"hop": 1, "between_forms": ["A", "A"], "atoms_that_move_A": [["S", 2.25]], "S_at_the_top": {"neighbours_A": {"Ni": [2.17, 2.18]}, "next_atom_beyond_those_A": 2.6, "Voronoi_volume_A3": 16.7, "Bader_charge_e": -0.73}, "top_over_its_two_ends_eV": {"r²SCAN": [0.58, 0.58]}, "top_over_the_lowest_form_eV": {"r²SCAN": 0.58}}, {"hop": 2, "between_forms": ["B", "A"], "atoms_that_move_A": [["Si", 2.51]], "Si_at_the_top": {"neighbours_A": {"Ni": [2.14, 2.15]}, "next_atom_beyond_those_A": 2.72, "Voronoi_volume_A3": 17.3, "Bader_charge_e": 0.62}, "top_over_its_two_ends_eV": {"r²SCAN": [1.04, 1.56]}, "top_over_the_lowest_form_eV": {"r²SCAN": 1.56}}], "lowest_route_in_any_direction": {"hops_in_a_repeat": 10, "repeat_A": 5.38, "highest_hop": 2, "migration_barrier_eV": {"r²SCAN": 1.56, "PBEsol": 1.4, "RPBE": 1.36}}}], "at_the_interface": [{"defect": "S in place of Si, with one Si vacancy", "searched": {"PET-MAD": {"starts": 610, "forms": 289, "paths": 326}, "r²SCAN": {"forms": 21, "paths": 8, "further_tops_looked_at": 6}}, "forms": [{"form": "A", "S": {"height_A": -1.07, "neighbours_A": {"Ni": [2.23, 2.33, 2.46], "Si": [2.24, 2.65]}, "next_atom_beyond_those_A": 2.89, "Voronoi_volume_A3": 16.8, "from_the_nearest_Si_site_A": 1.51}, "emptiest_Si_site_before_it_was_emptied": {"height_A": -2.54, "neighbours_A": {"Ni": [2.28, 2.28, 2.35, 2.47], "Si": [2.51, 2.56, 2.62, 2.73, 2.79, 2.8]}, "next_atom_beyond_those_A": 3.73, "Voronoi_volume_A3": 13.7}, "nearest_atom_to_that_site_now_A": 1.6, "S_to_that_A": 1.6, "host_atoms_well_off_their_sites": 2, "over_the_lowest_form_eV": {"r²SCAN": 0.0}}, {"form": "B", "S": {"height_A": -1.04, "neighbours_A": {"Si": [2.21], "Ni": [2.26, 2.37, 2.4]}, "next_atom_beyond_those_A": 2.84, "Voronoi_volume_A3": 17.3, "from_the_nearest_Si_site_A": 0.2}, "emptiest_Si_site_before_it_was_emptied": {"height_A": -2.54, "neighbours_A": {"Ni": [2.28, 2.28, 2.35, 2.47], "Si": [2.51, 2.56, 2.62, 2.73, 2.79, 2.8]}, "next_atom_beyond_those_A": 3.73, "Voronoi_volume_A3": 13.7}, "nearest_atom_to_that_site_now_A": 2.28, "S_to_that_A": 2.47, "over_the_lowest_form_eV": {"r²SCAN": 0.0}}, {"form": "C", "S": {"height_A": -0.96, "neighbours_A": {"Ni": [2.15, 2.53, 2.7], "Si": [2.26, 2.46, 2.7]}, "next_atom_beyond_those_A": 2.92, "Voronoi_volume_A3": 16.3, "from_the_nearest_Si_site_A": 0.27, "Bader_charge_e": -1.02}, "emptiest_Si_site_before_it_was_emptied": {"height_A": -2.54, "neighbours_A": {"Ni": [2.28, 2.28, 2.35, 2.47], "Si": [2.51, 2.56, 2.62, 2.73, 2.79, 2.8]}, "next_atom_beyond_those_A": 3.73, "Voronoi_volume_A3": 13.7}, "nearest_atom_to_that_site_now_A": 2.34, "S_to_that_A": 2.77, "over_the_lowest_form_eV": {"r²SCAN": 1.07}}, {"form": "D", "S": {"height_A": -0.92, "neighbours_A": {"Ni": [2.16], "Si": [2.24, 2.24]}, "next_atom_beyond_those_A": 2.87, "Voronoi_volume_A3": 15.9, "from_the_nearest_Si_site_A": 0.68, "Bader_charge_e": -1.19}, "emptiest_Si_site_before_it_was_emptied": {"height_A": -1.18, "neighbours_A": {"Ni": [2.3, 2.33, 2.38], "Si": [2.35, 2.51, 2.6, 2.77]}, "next_atom_beyond_those_A": 3.33, "Voronoi_volume_A3": 15.6}, "nearest_atom_to_that_site_now_A": 1.27, "S_to_that_A": 3.19, "host_atoms_well_off_their_sites": 1, "over_the_lowest_form_eV": {"r²SCAN": 1.59}}, {"form": "E", "S": {"height_A": -0.33, "neighbours_A": {"Ni": [2.06], "Si": [2.23, 2.28]}, "next_atom_beyond_those_A": 2.65, "Voronoi_volume_A3": 16.5, "from_the_nearest_Si_site_A": 1.87, "Bader_charge_e": -1.19}, "emptiest_Si_site_before_it_was_emptied": {"height_A": -1.18, "neighbours_A": {"Ni": [2.3, 2.33, 2.38], "Si": [2.35, 2.51, 2.6, 2.77]}, "next_atom_beyond_those_A": 3.33, "Voronoi_volume_A3": 15.6}, "nearest_atom_to_that_site_now_A": 2.18, "S_to_that_A": 2.18, "over_the_lowest_form_eV": {"r²SCAN": 2.09}}], "main_hops": [{"hop": 1, "between_forms": ["D", "E"], "atoms_that_move_A": [["S", 1.33], ["Ni", 1.17]], "S_at_the_top": {"height_A": -0.42, "neighbours_A": {"Ni": [2.07], "Si": [2.15]}, "next_atom_beyond_those_A": 2.55, "Voronoi_volume_A3": 16.0, "Bader_charge_e": -1.11}, "top_over_its_two_ends_eV": {"r²SCAN": [0.81, 0.32]}, "top_over_the_lowest_form_eV": {"r²SCAN": 2.41}}, {"hop": 2, "between_forms": ["C", "D"], "atoms_that_move_A": [["Si", 2.34], ["Ni", 1.13]], "Si_at_the_top": {"height_A": -2.14, "neighbours_A": {"Ni": [2.09, 2.16]}, "next_atom_beyond_those_A": 2.47, "Voronoi_volume_A3": 15.4, "Bader_charge_e": 0.66}, "top_over_its_two_ends_eV": {"r²SCAN": [1.39, 0.86]}, "top_over_the_lowest_form_eV": {"r²SCAN": 2.46}}], "lowest_route_along_[-101]": {"hops_in_a_repeat": 29, "repeat_A": {"[-101]": 11.42, "[1-21]": 0.0}, "highest_hop": 2, "migration_barrier_eV": {"r²SCAN": 2.46, "PBEsol": 2.1, "RPBE": 2.12}}, "lowest_route_along_[1-21]": {"hops_in_a_repeat": 29, "repeat_A": {"[-101]": 5.71, "[1-21]": 9.89}, "highest_hop": 2, "migration_barrier_eV": {"r²SCAN": 2.46, "PBEsol": 2.1, "RPBE": 2.12}}}], "result": {"in the perfect crystal": {"migration_barrier_eV": {"r²SCAN": 1.56, "PBEsol": 1.4, "RPBE": 1.36}}, "along [-101]": {"migration_barrier_eV": {"r²SCAN": 2.46, "PBEsol": 2.1, "RPBE": 2.12}}, "along [1-21]": {"migration_barrier_eV": {"r²SCAN": 2.46, "PBEsol": 2.1, "RPBE": 2.12}}, "segregation_energy_eV_negative_if_bound": {"r²SCAN": -0.75, "PBEsol": -0.68, "RPBE": -0.91}, "easiest_top_over_the_lowest_state_in_the_perfect_crystal_eV": {"r²SCAN": 1.71, "PBEsol": 1.42, "RPBE": 1.22}, "easiest_direction_less_the_perfect_crystal_eV": {"r²SCAN": 0.9, "PBEsol": 0.7, "RPBE": 0.76}, "agreement": "The methods agree on the sign. In r²SCAN, PBEsol and RPBE the migration barrier is higher along the interface. They span 0.20 eV, or 22% of the largest.", "with_the_segregation_energy_counted": {"about": "That difference plus the segregation energy is the change in the activation energy of the flux that this defect carries, while it's dilute and in equilibrium with the perfect crystal. A strongly bound one soon fills its sites, and then gains less. Another defect may carry more.", "easiest_direction_less_the_perfect_crystal_eV": {"r²SCAN": 0.15, "PBEsol": 0.02, "RPBE": -0.15}, "agreement": "The methods disagree on the sign. In RPBE that flux has a lower activation energy along the interface. In r²SCAN that flux has a higher activation energy along the interface. In PBEsol the difference is within 0.05 eV of zero. They span 0.30 eV, or 200% of the largest."}, "log10_rates": {"about": "The common logarithm of (kT/h) exp(−E/kT), per second, with that migration barrier as E. The prefactor is assumed, and entropies and correlation are left out, so it may be off by a few powers of ten. It's for a defect that is already there.", "at_100_C": {"easiest direction": {"r²SCAN": -20.3, "PBEsol": -15.5, "RPBE": -15.7, "spread": 4.8}, "perfect crystal": {"r²SCAN": -8.2, "PBEsol": -6.0, "RPBE": -5.5, "spread": 2.7}}, "at_400_C": {"easiest direction": {"r²SCAN": -5.3, "PBEsol": -2.6, "RPBE": -2.7, "spread": 2.7}, "perfect crystal": {"r²SCAN": 1.5, "PBEsol": 2.7, "RPBE": 3.0, "spread": 1.5}}}}, "structures": {"of": "S in place of Si, with one Si vacancy, at the interface, relaxed in r²SCAN", "cell_A": [[11.424, 0.0, 0.0], [-5.712, 9.8935, 0.0], [0.0, 0.0, 22.908]], "interface_at_z_A": 11.45, "symbols": "Ni Ni Ni Ni Ni Ni Ni Ni Ni C C C C C C C C C C C C C Si Si Si Si Si Si Si Si Si Si Si Si Si Si Si Si Si Si Si Si Si Si Si Si Si Si Si Si Si Si Si Ni Ni Ni Ni Ni Ni Ni Ni Ni Ni Ni Ni Ni Ni Ni Ni Ni Ni Ni Ni Ni Ni Ni Ni Ni Ni Ni C C C C C C C C C C C C C C C C C C C C C C C C C C C C C C C C C C C C C C C Si Si Si Si Si Si Si Si Si Si Si Si Si Si Si Si Si Si Si Si Si Si Si Si Si Si Si Si Si Si Si Si Si Si Si Si Si Si Si Si Si Si Si Si Si Si Si Si Si Si Si Si Si Si Si Si Si Si Si Si Si Si Si Si Si Si Si Si Si Si Si Si Si Si Si Si Si Si Si Si Si Si Si Si Si Si Si Si Si Si Si S", "lowest_form_A": [[3.66, 8.98, 0.47], [7.67, 2.33, 0.01], [5.58, 5.47, 0.01], [-3.89, 8.56, 0.47], [0.25, 2.24, 0.47], [-1.8, 5.4, 0.63], [-0.13, 8.75, 0.63], [3.9, 2.08, 0.01], [1.94, 5.62, 0.63], [-1.0, 3.55, 20.67], [1.23, 1.18, 20.57], [2.13, 4.17, 20.68], [-2.13, 8.99, 20.67], [4.43, 2.07, 20.75], [5.3, 5.02, 20.75], [0.0, 6.59, 20.71], [1.03, 9.65, 20.68], [7.42, 2.79, 20.75], [-3.16, 5.96, 20.68], [3.14, 7.24, 20.67], [9.78, 0.46, 20.57], [6.13, 8.23, 20.57], [-5.71, 9.89, 22.24], [-1.51, 3.4, 22.5], [-3.6, 6.38, 22.5], [-2.0, 9.5, 22.5], [1.99, 3.57, 22.5], [0.0, 6.59, 22.61], [1.63, 9.82, 22.5], [5.72, 3.29, 22.28], [3.52, 6.87, 22.5], [9.62, 1.26, 0.92], [7.59, 4.41, 0.99], [5.52, 7.69, 0.92], [2.0, 0.93, 0.92], [0.13, 4.41, 1.19], [-1.94, 7.57, 1.19], [5.74, 1.11, 0.99], [3.81, 4.36, 0.99], [1.83, 7.79, 1.19], [9.19, 2.22, 20.1], [-5.71, 9.89, 19.83], [0.78, 2.96, 20.07], [-3.53, 7.74, 20.07], [3.04, 0.82, 20.1], [3.93, 3.79, 20.1], [-1.38, 5.36, 20.13], [-0.37, 8.4, 20.13], [6.18, 1.5, 20.1], [7.04, 4.59, 20.1], [1.76, 6.01, 20.13], [2.77, 9.08, 20.07], [4.91, 6.85, 20.1], [5.7, 7.53, 3.37], [9.52, 1.08, 3.32], [7.58, 4.33, 3.33], [-1.9, 7.59, 3.6], [2.04, 1.02, 3.37], [0.06, 4.29, 3.57], [1.92, 7.62, 3.56], [5.75, 1.07, 3.33], [3.87, 4.25, 3.34], [7.71, 6.4, 6.61], [-5.62, 9.73, 6.26], [-1.88, 3.17, 6.42], [0.03, 6.45, 6.68], [-1.84, 9.72, 6.58], [1.96, 3.21, 6.54], [3.83, 6.4, 6.47], [7.61, -0.16, 6.41], [5.78, 3.14, 6.45], [-1.71, 5.16, 9.99], [-3.74, 8.43, 9.78], [0.3, 1.98, 9.57], [2.0, 5.44, 9.81], [-0.04, 8.64, 9.96], [3.92, 2.03, 9.36], [5.78, 5.18, 9.36], [4.0, 8.62, 9.42], [7.74, 1.8, 9.57], [-2.18, 8.97, 13.16], [0.02, 6.62, 13.07], [0.85, 9.66, 13.2], [2.2, 4.37, 13.2], [3.09, 7.4, 13.02], [9.63, 0.55, 13.15], [4.35, 2.09, 13.19], [5.3, 5.12, 13.17], [6.21, 8.18, 13.2], [1.25, 1.37, 13.2], [7.45, 2.79, 13.21], [-3.09, 5.89, 13.16], [-0.93, 3.65, 13.27], [-1.74, 7.14, 15.66], [0.43, 4.87, 15.7], [1.32, 7.87, 15.65], [2.61, 2.59, 15.7], [3.52, 5.62, 15.67], [4.39, 8.63, 15.61], [4.83, 0.29, 15.7], [5.7, 3.33, 15.7], [6.6, 6.38, 15.69], [-3.94, 9.44, 15.65], [7.89, 1.02, 15.69], [8.76, 4.1, 15.71], [-0.48, 1.82, 15.66], [-1.34, 5.36, 18.22], [0.82, 3.05, 18.17], [1.76, 6.08, 18.21], [3.08, 0.81, 18.19], [3.95, 3.83, 18.2], [4.86, 6.85, 18.18], [-0.41, 8.39, 18.21], [6.15, 1.53, 18.2], [7.03, 4.58, 18.21], [-3.49, 7.68, 18.17], [2.67, 9.1, 18.16], [9.19, 2.28, 18.19], [-5.72, 9.9, 18.0], [-3.79, 8.67, 2.71], [0.08, 2.13, 2.69], [-1.84, 5.4, 2.83], [-0.01, 8.69, 2.84], [3.85, 2.11, 2.42], [1.93, 5.44, 2.83], [3.8, 8.73, 2.7], [7.65, 2.17, 2.44], [5.7, 5.43, 2.43], [-5.67, 9.8, 4.03], [-1.9, 3.22, 4.16], [7.62, 6.48, 4.25], [-1.84, 9.8, 4.24], [1.97, 3.18, 4.22], [0.02, 6.49, 4.35], [7.64, -0.04, 4.15], [5.76, 3.2, 4.15], [3.83, 6.47, 4.19], [-1.86, 7.54, 5.93], [1.98, 0.97, 5.75], [0.03, 4.26, 5.89], [1.93, 7.56, 5.88], [5.77, 0.96, 5.71], [3.88, 4.24, 5.69], [5.77, 7.52, 5.75], [9.55, 0.96, 5.69], [7.67, 4.25, 5.72], [-3.84, 8.65, 7.38], [-0.0, 1.98, 7.26], [-1.8, 5.22, 7.54], [0.13, 8.67, 7.51], [3.88, 2.06, 7.16], [1.95, 5.39, 7.45], [3.88, 8.72, 7.2], [7.74, 1.97, 7.3], [5.74, 5.34, 7.17], [0.1, 6.45, 9.07], [-1.83, 9.64, 8.92], [2.05, 3.23, 8.88], [3.86, 6.43, 8.85], [5.9, 2.98, 8.78], [7.76, 6.27, 8.95], [-5.63, 9.71, 10.31], [-1.81, 2.83, 10.38], [-1.86, 7.39, 10.46], [2.25, 0.87, 10.32], [0.33, 4.08, 10.46], [4.12, 10.83, 8.86], [3.92, 4.17, 10.27], [5.64, 7.27, 10.27], [5.7, 1.05, 10.34], [7.57, 4.15, 10.31], [-3.45, 7.7, 12.53], [-1.36, 5.39, 12.48], [-0.45, 8.41, 12.47], [0.81, 3.19, 12.64], [1.79, 6.06, 12.34], [2.58, 9.2, 12.57], [2.99, 0.84, 12.59], [3.94, 3.87, 12.6], [4.92, 6.92, 12.53], [-5.73, 9.94, 12.62], [6.1, 1.53, 12.62], [7.05, 4.57, 12.59], [9.24, 2.36, 12.63], [-3.08, 5.88, 15.07], [-0.91, 3.62, 15.11], [0.01, 6.62, 15.01], [1.29, 1.34, 15.09], [2.19, 4.36, 15.08], [3.07, 7.37, 14.99], [-2.18, 8.93, 15.05], [4.37, 2.07, 15.1], [5.28, 5.12, 15.08], [6.18, 8.15, 15.07], [0.86, 9.65, 15.09], [7.45, 2.81, 15.1], [9.64, 0.53, 15.06], [8.77, 4.08, 17.6], [-0.48, 1.8, 17.53], [0.42, 4.84, 17.59], [-3.94, 9.43, 17.52], [2.61, 2.57, 17.59], [3.52, 5.6, 17.58], [-1.74, 7.14, 17.57], [4.83, 0.28, 17.59], [5.7, 3.32, 17.6], [6.61, 6.37, 17.58], [1.33, 7.85, 17.57], [7.9, 1.0, 17.59], [4.4, 8.61, 17.51], [7.84, -0.51, 10.38]], "top_of_the_easiest_route_A": [[3.66, 8.98, 0.47], [7.67, 2.33, 0.01], [5.58, 5.47, 0.01], [-3.89, 8.56, 0.47], [0.25, 2.24, 0.47], [-1.8, 5.4, 0.63], [-0.13, 8.75, 0.63], [3.9, 2.08, 0.01], [1.94, 5.62, 0.63], [-1.0, 3.55, 20.67], [1.23, 1.18, 20.57], [2.13, 4.17, 20.68], [-2.13, 8.99, 20.67], [4.43, 2.07, 20.75], [5.3, 5.02, 20.75], [0.0, 6.59, 20.71], [1.03, 9.65, 20.68], [7.42, 2.79, 20.75], [-3.16, 5.96, 20.68], [3.14, 7.24, 20.67], [9.78, 0.46, 20.57], [6.13, 8.23, 20.57], [-5.71, 9.89, 22.24], [-1.51, 3.4, 22.5], [-3.6, 6.38, 22.5], [-2.0, 9.5, 22.5], [1.99, 3.57, 22.5], [0.0, 6.59, 22.61], [1.63, 9.82, 22.5], [5.72, 3.29, 22.28], [3.52, 6.87, 22.5], [9.62, 1.26, 0.92], [7.59, 4.41, 0.99], [5.52, 7.69, 0.92], [2.0, 0.93, 0.92], [0.13, 4.41, 1.19], [-1.94, 7.57, 1.19], [5.74, 1.11, 0.99], [3.81, 4.36, 0.99], [1.83, 7.79, 1.19], [9.19, 2.22, 20.1], [-5.71, 9.89, 19.83], [0.78, 2.96, 20.07], [-3.53, 7.74, 20.07], [3.04, 0.82, 20.1], [3.93, 3.79, 20.1], [-1.38, 5.36, 20.13], [-0.37, 8.4, 20.13], [6.18, 1.5, 20.1], [7.04, 4.59, 20.1], [1.76, 6.01, 20.13], [2.77, 9.08, 20.07], [4.91, 6.85, 20.1], [5.66, 7.65, 3.38], [9.48, 1.21, 3.37], [7.57, 4.41, 3.35], [-1.96, 7.74, 3.63], [1.99, 1.15, 3.41], [0.04, 4.43, 3.59], [1.88, 7.77, 3.55], [5.71, 1.16, 3.35], [3.84, 4.39, 3.33], [7.57, 6.57, 6.6], [-5.71, 9.98, 6.33], [-1.84, 3.38, 6.53], [-0.07, 6.7, 6.64], [-1.95, 10.03, 6.76], [2.0, 3.47, 6.61], [3.74, 6.7, 6.51], [7.53, 0.06, 6.53], [5.72, 3.35, 6.41], [-1.83, 5.37, 9.84], [-4.08, 8.4, 9.59], [0.27, 2.18, 9.73], [1.66, 6.01, 9.96], [-0.28, 8.93, 9.88], [4.19, 2.92, 10.12], [5.3, 5.25, 9.4], [3.72, 8.98, 9.58], [7.78, 2.28, 9.34], [-2.16, 8.94, 13.15], [0.01, 6.58, 13.04], [0.88, 9.6, 13.23], [2.22, 4.27, 13.06], [3.13, 7.26, 13.15], [9.65, 0.4, 13.2], [4.39, 2.0, 13.2], [5.3, 5.03, 13.11], [6.24, 8.09, 13.18], [1.28, 1.29, 13.16], [7.49, 2.73, 13.18], [-3.04, 5.81, 13.15], [-0.94, 3.51, 13.14], [-1.73, 7.1, 15.65], [0.44, 4.8, 15.62], [1.33, 7.81, 15.66], [2.63, 2.54, 15.67], [3.53, 5.54, 15.66], [4.41, 8.56, 15.64], [4.85, 0.24, 15.71], [5.72, 3.28, 15.68], [6.62, 6.31, 15.67], [-3.92, 9.39, 15.64], [7.91, 0.97, 15.7], [8.79, 4.04, 15.68], [-0.47, 1.76, 15.63], [-1.33, 5.34, 18.2], [0.83, 3.03, 18.16], [1.76, 6.04, 18.2], [3.08, 0.79, 18.18], [3.96, 3.8, 18.2], [4.87, 6.81, 18.18], [-0.4, 8.37, 18.21], [6.16, 1.5, 18.2], [7.04, 4.55, 18.2], [-3.49, 7.65, 18.16], [2.68, 9.07, 18.17], [9.2, 2.26, 18.18], [-5.71, 9.88, 18.0], [-3.83, 8.8, 2.7], [0.05, 2.25, 2.71], [-1.87, 5.53, 2.84], [-0.06, 8.8, 2.83], [3.82, 2.2, 2.43], [1.9, 5.57, 2.83], [3.78, 8.86, 2.7], [7.62, 2.24, 2.44], [5.69, 5.51, 2.44], [-5.71, 9.93, 4.07], [-1.9, 3.35, 4.21], [7.56, 6.59, 4.24], [-1.9, 9.95, 4.31], [1.96, 3.34, 4.27], [-0.02, 6.65, 4.33], [7.6, 0.08, 4.2], [5.7, 3.32, 4.13], [3.78, 6.61, 4.2], [-2.01, 7.81, 5.95], [1.93, 1.23, 5.81], [0.06, 4.46, 5.9], [1.85, 7.79, 5.84], [5.65, 1.17, 5.73], [3.84, 4.46, 5.68], [5.68, 7.75, 5.75], [9.52, 1.17, 5.73], [7.63, 4.42, 5.69], [-3.97, 8.86, 7.37], [0.14, 2.21, 7.41], [-1.92, 5.52, 7.44], [-0.07, 8.89, 7.47], [3.83, 2.37, 7.51], [1.83, 5.66, 7.46], [3.84, 8.96, 7.29], [7.65, 2.27, 7.13], [5.61, 5.51, 7.2], [-0.18, 6.77, 8.97], [-2.26, 9.73, 9.08], [3.61, 6.8, 8.85], [7.51, 0.1, 8.87], [5.87, 3.22, 8.7], [7.44, 6.31, 8.94], [-5.68, 9.83, 10.25], [-1.62, 3.29, 8.88], [-2.16, 7.57, 10.42], [0.22, 4.34, 10.35], [1.81, 8.16, 10.5], [5.88, 1.31, 10.34], [2.97, 4.42, 9.32], [5.38, 7.4, 10.3], [9.57, 1.36, 10.32], [7.48, 4.34, 10.27], [-3.41, 7.62, 12.56], [-1.33, 5.29, 12.41], [-0.42, 8.4, 12.44], [0.81, 3.08, 12.5], [1.79, 6.05, 12.39], [2.6, 9.01, 12.61], [3.04, 0.81, 12.64], [4.01, 3.73, 12.4], [4.92, 6.84, 12.56], [-5.7, 9.84, 12.59], [6.16, 1.46, 12.63], [7.07, 4.52, 12.58], [9.24, 2.16, 12.58], [-3.05, 5.82, 15.06], [-0.9, 3.54, 15.03], [0.01, 6.58, 14.98], [1.3, 1.28, 15.06], [2.21, 4.29, 15.0], [3.1, 7.29, 15.04], [-2.17, 8.89, 15.06], [4.39, 2.01, 15.09], [5.29, 5.04, 15.04], [6.2, 8.09, 15.07], [0.88, 9.6, 15.1], [7.49, 2.75, 15.08], [9.66, 0.44, 15.08], [8.79, 4.04, 17.58], [-0.47, 1.77, 17.52], [0.42, 4.81, 17.56], [-3.93, 9.4, 17.52], [2.62, 2.54, 17.57], [3.53, 5.55, 17.57], [-1.74, 7.11, 17.57], [4.84, 0.25, 17.6], [5.72, 3.28, 17.59], [6.62, 6.33, 17.57], [1.34, 7.82, 17.58], [7.92, 0.97, 17.59], [4.42, 8.57, 17.52], [2.64, 1.45, 10.41]]}, "run_times": ["search for forms and paths on the learned potential PET-MAD (211 atoms): 10,331 s on 16 vCPUs (AMD EPYC).", "r²SCAN relaxations of forms, paths and saddles in the DFT code, 10 runs (211 atoms): 24 to 157 s each on one H100.", "force constants on the learned potential PET-MAD, from which DFT's optimiser starts, 9 runs (211 atoms): 90 to 384 s each on 8 vCPUs (AMD EPYC, Intel Xeon).", "search for forms and paths on the learned potential PET-MAD, 9 runs (95 to 211 atoms): 2 to 1,863 s each on 8 vCPUs (AMD EPYC, Intel Xeon).", "r²SCAN single point, with a search for lower electronic states, in the DFT code, 7 runs (211 atoms): 36 to 53 s each on one H100.", "PBEsol stresses of the perfect crystal, for its lattice, in the DFT code (3 atoms): 6 s on 16 vCPUs (AMD EPYC).", "PBEsol single point, with a search for lower electronic states, in the DFT code, 4 runs (211 atoms): 21 to 23 s each on one H100.", "RPBE stresses of the perfect crystal, for its lattice, in the DFT code (3 atoms): 6 s on 16 vCPUs (AMD EPYC).", "RPBE single point, with a search for lower electronic states, in the DFT code, 4 runs (211 atoms): 27 to 42 s each on one H100.", "r²SCAN single point, with a search for lower electronic states, in the DFT code (212 atoms): 696 s on 16 vCPUs (AMD EPYC).", "PBEsol single point, with a search for lower electronic states, in the DFT code (212 atoms): 329 s on 16 vCPUs (AMD EPYC).", "RPBE single point, with a search for lower electronic states, in the DFT code (212 atoms): 339 s on 16 vCPUs (AMD EPYC).", "r²SCAN relaxations of forms, paths and saddles in the DFT code, 5 runs (95 atoms): 145 to 1,761 s each on 8 vCPUs (Intel Xeon).", "r²SCAN single point, with a search for lower electronic states, in the DFT code, 5 runs (95 to 96 atoms): 429 to 1,238 s each on 8 vCPUs (AMD EPYC, Intel Xeon).", "PBEsol single point, with a search for lower electronic states, in the DFT code, 3 runs (95 to 96 atoms): 179 to 268 s each on 8 vCPUs (AMD EPYC, AMD EPYC 9755).", "RPBE single point, with a search for lower electronic states, in the DFT code, 3 runs (95 to 96 atoms): 216 to 262 s each on 8 vCPUs (AMD EPYC, AMD EPYC 9755)."]}